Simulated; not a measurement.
{"material": "amorphous As₄₂Ge₁₀Ga₇Te₄₁", "family": "chalcogenide glasses", "design": {"Ge": 10, "As": 42, "Sb": 0, "Si": 0, "Ga": 7, "chalcogens": {"Te": 100}}, "nominal_atomic_percent": {"As": 42, "Ge": 10, "Ga": 7, "Te": 41.0}, "method": "One small cell of this glass, which a learned potential quenched from the melt. r²SCAN-D3 in the DFT code relaxed the atoms without spin, in a cell whose volume the potential had set, and HSE06 was run on the result. A gap lies between a cell's highest filled and lowest empty levels at Γ. The gap without tail states leaves about four orbitals per hundred atoms out of each band. The formation energy is from the elements' crystals, with no correction. The quench is many orders of magnitude faster than any real melt's, and the glass has no hydrogen or pores, so a deposited film may be denser or lighter. This composition may crystallise or unmix when it is really melted. In tests r²SCAN-D3 lowered the potential's resting cells by 20 to 75 meV/atom, so the potential's structures are approximate.", "check_against_measurements": "None of these values has been checked against measurements.", "atoms_in_the_cell": {"As": 34, "Ga": 6, "Ge": 8, "Te": 33}, "shows_crystalline_order": false, "formation_energy_ev_per_atom": 0.041, "r2scan_gap_ev": 0.614, "r2scan_gap_without_tail_states_ev": 1.024, "hse06_gap_ev": 0.925, "hse06_gap_without_tail_states_ev": 1.373, "relaxation": {"converged": true, "steps": 22, "energy_change_ev": -2.76, "largest_force_left_ev_per_angstrom": 0.028}, "structure_from_the_learned_potential": {"cubic_cell_side_angstrom": 13.607, "positions_angstrom": {"As": [[7.836, 5.583, 10.981], [3.505, 7.847, 7.198], [0.953, 10.573, 11.703], [5.495, 2.534, 13.582], [4.343, 10.562, 0.297], [5.595, 10.102, 11.821], [0.545, 0.734, 7.088], [12.512, 0.772, 12.03], [9.333, 2.729, 12.863], [7.739, 8.46, 2.633], [3.155, 9.967, 5.963], [2.082, 8.555, 12.58], [13.26, 12.116, 1.711], [2.628, 6.652, 5.176], [0.603, 13.37, 4.807], [7.811, 10.975, 2.679], [11.394, 1.903, 0.383], [10.888, 12.487, 12.268], [1.457, 7.033, 10.759], [6.791, 6.432, 13.09], [2.61, 3.601, 11.157], [1.056, 6.083, 2.09], [7.516, 8.819, 12.777], [8.38, 3.716, 1.374], [0.752, 9.279, 5.562], [12.064, 0.999, 4.311], [6.202, 10.921, 4.504], [10.308, 13.371, 5.625], [8.91, 6.037, 0.718], [9.969, 5.032, 12.152], [0.45, 4.899, 11.627], [3.799, 4.468, 5.349], [3.07, 3.224, 13.603], [12.38, 2.313, 6.36]], "Ga": [[8.956, 5.208, 4.69], [6.18, 7.426, 4.284], [0.525, 8.239, 0.917], [0.894, 10.614, 9.118], [0.454, 3.815, 5.382], [2.676, 12.086, 12.805]], "Ge": [[3.654, 1.822, 7.929], [5.665, 0.948, 11.679], [6.166, 12.028, 1.03], [6.411, 13.096, 5.658], [13.105, 11.376, 5.671], [12.61, 10.982, 13.194], [7.465, 10.08, 6.553], [11.827, 4.399, 10.436]], "Te": [[4.187, 0.798, 5.46], [5.866, 3.372, 7.99], [3.804, 5.874, 10.587], [10.382, 3.695, 3.078], [11.514, 5.65, 8.127], [1.317, 10.251, 2.517], [7.136, 12.334, 12.152], [11.643, 8.713, 0.32], [7.262, 2.033, 9.909], [9.688, 7.725, 4.19], [11.337, 1.879, 9.968], [6.22, 7.695, 6.954], [10.862, 11.143, 4.327], [0.213, 8.35, 7.975], [3.395, 0.09, 10.826], [5.361, 0.758, 1.915], [9.162, 4.533, 7.241], [1.458, 0.176, 0.825], [2.258, 3.067, 3.668], [12.623, 12.326, 8.155], [6.981, 12.189, 8.049], [3.51, 5.699, 0.791], [13.05, 4.787, 0.472], [6.472, 4.838, 3.829], [2.077, 4.16, 7.472], [8.6, 8.107, 10.492], [9.961, 9.251, 7.092], [10.065, 13.324, 1.035], [3.158, 11.465, 8.152], [3.819, 8.104, 3.345], [10.426, 10.515, 9.574], [8.252, 0.94, 4.501], [12.954, 5.998, 4.453]]}}, "structure_relaxed_by_dft": {"cubic_cell_side_angstrom": 13.607, "positions_angstrom": {"As": [[8.182, 5.127, 11.162], [3.385, 7.93, 6.921], [1.134, 10.704, 11.819], [5.715, 2.482, 13.393], [4.262, 10.51, 0.478], [5.397, 9.951, 11.979], [0.445, 0.591, 7.649], [12.84, 1.019, 11.94], [9.723, 2.902, 12.821], [7.858, 8.818, 2.43], [2.807, 10.12, 5.902], [2.176, 8.646, 12.627], [13.112, 12.147, 1.656], [2.525, 6.801, 4.841], [0.647, 13.404, 5.275], [7.851, 11.308, 2.843], [11.636, 1.826, 0.397], [11.245, 12.66, 11.835], [1.289, 7.101, 10.964], [6.539, 5.856, 12.978], [2.778, 3.726, 10.987], [1.206, 6.073, 2.013], [7.229, 8.34, 12.679], [8.522, 3.214, 1.374], [0.472, 9.232, 5.73], [12.312, 1.185, 4.553], [6.167, 11.191, 4.595], [10.435, 0.013, 5.673], [8.294, 5.65, 1.133], [10.27, 5.318, 12.468], [0.548, 4.845, 11.728], [3.684, 4.591, 4.928], [3.252, 3.09, 13.354], [12.407, 2.242, 6.841]], "Ga": [[9.061, 5.412, 4.473], [6.189, 7.784, 3.889], [0.558, 8.256, 0.913], [0.921, 10.624, 9.303], [0.471, 3.651, 5.781], [2.768, 12.206, 12.994]], "Ge": [[3.57, 1.787, 7.91], [5.903, 0.676, 11.65], [6.137, 11.988, 1.134], [6.577, 13.301, 5.823], [12.963, 11.395, 5.847], [12.652, 11.057, 13.088], [7.439, 10.168, 6.462], [11.89, 4.86, 10.447]], "Te": [[4.392, 1.027, 5.423], [5.524, 3.427, 8.974], [3.721, 6.143, 10.639], [10.549, 3.799, 3.014], [11.389, 5.852, 7.447], [1.097, 10.293, 2.555], [7.303, 11.982, 12.328], [11.735, 8.681, 13.533], [7.41, 1.583, 9.717], [9.924, 7.912, 3.822], [11.532, 2.251, 9.96], [6.058, 7.804, 6.582], [10.832, 11.383, 4.381], [0.222, 8.362, 8.196], [3.581, 13.577, 10.897], [5.473, 0.842, 1.836], [8.951, 4.611, 6.978], [1.362, 0.217, 0.9], [1.934, 3.018, 3.705], [12.433, 12.139, 8.418], [7.176, 12.153, 8.149], [3.598, 5.441, 0.963], [13.194, 4.634, 0.538], [6.686, 5.218, 3.326], [2.575, 4.35, 7.336], [7.614, 7.59, 10.178], [9.689, 8.805, 6.912], [9.941, 13.319, 0.443], [3.081, 11.448, 8.132], [3.783, 8.18, 3.023], [9.663, 9.396, 9.667], [8.392, 1.119, 4.527], [12.736, 5.773, 5.033]]}}, "run_times": ["a learned potential's quench at 0.5 K/ps in LAMMPS, 4 melts to a run, 4 runs (400 atoms): 8,189 to 8,250 s each on 4 vCPUs (AMD EPYC).", "a learned potential's quench of 6 small cells in LAMMPS (81 atoms): 294 s on 4 vCPUs (AMD EPYC).", "r²SCAN-D3 relaxation, 6 runs (78 to 81 atoms): 189 to 409 s each on 16 vCPUs (AMD EPYC, Intel Xeon).", "r²SCAN-D3 single point, 6 runs (78 to 81 atoms): 9 to 19 s each on 16 vCPUs (AMD EPYC).", "HSE06 single point, 6 runs (78 to 81 atoms): 28 to 50 s each on 16 vCPUs (AMD EPYC)."]}